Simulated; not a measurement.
{"series": "Core-level shifts of the host's atoms around a guest on a site of O next to C on a site of O in β-Ga₂O₃", "what_changes": "the guest and the charge, and with them at times the shape or the kind of site", "about": "These values are gathered from the members' own records, and the series may have further members that aren't given here. A pair of members is compared in the methods that have both. The methods disagree on it if two put it in opposite orders, each by more than any stated margin, and it's otherwise too close to tell if one is within that margin. Signs are counted likewise. A percentage is null where the mean size is within the margin. Agreement between methods doesn't show that they're right.", "quantities": [{"quantity": "the Ga 2p shift of the defect's own Ga, or else of the one whose bonds it changes most, or if our count of bonds finds none, of the one within 5.5 Å that has the largest initial-state shift, against its own site in the perfect crystal (or, if it's on none, the mean of the sites), in eV", "methods_and_checks": ["Each is a ΔSCF shift in VASP, with a whole core hole, on r²SCAN's structure in a cell of 170 sites, and is positive for a higher binding energy. A small v is a vacancy. This method missed its lab check: r²SCAN's shifts of hosts' atoms were a mean 56% off those measured for the same bonds at surfaces, at interfaces and in films, mostly too large at charged defects and too small at neutral ones, and its shifts of guests were 89% off. That of Si–H in silicon had the wrong sign, and no metal's line was checked."], "members": [{"member": "C_O–C_O(+2)", "note": "The Ga is on or near a site of its own, 2.0 Å from the nearest part of the defect, and has 3 O at 1.80 to 1.85 Å and 1 C at 2.01 Å. The empty site of O is of kind 3 of 3, which has 3 Ga at 1.84 to 1.94 Å in the perfect crystal. The site of O that holds C is of kind 3 of 3, which has 3 Ga at 1.84 to 1.94 Å in the perfect crystal.", "r²SCAN": 1.01, "HSE06": 1.05, "PBEsol": 0.95}, {"member": "C_O–C_O(-2)", "note": "The Ga is on or near a site of its own, 2.0 Å from the nearest part of the defect, and has 1 C at 1.96 Å and 5 O at 1.99 to 2.28 Å. The site of O that holds C is of kind 2 of 3, which has 3 Ga at 1.84 to 1.94 Å in the perfect crystal. The site of O that holds C is of kind 2 of 3, which has 3 Ga at 1.84 to 1.94 Å in the perfect crystal.", "r²SCAN": -1.26, "HSE06": -1.31, "PBEsol": -1.21}], "agreement": {"margin": 0.1, "all methods": {"on_each_member's_sign": {"agree": 2, "disagree": 0}, "on_each_pair's_order": {"agree": 1, "disagree": 0}}, "HSE06 against r²SCAN": {"on_each_member's_sign": {"agree": 2, "disagree": 0}, "on_each_pair's_order": {"agree": 1, "disagree": 0}, "mean_difference": -0.005, "mean_absolute_difference_as_percent_of_the_mean_size": 4.0, "mean_absolute_difference_in_changes_between_members_as_percent_of_their_mean_size": 4.0}, "PBEsol against r²SCAN": {"on_each_member's_sign": {"agree": 2, "disagree": 0}, "on_each_pair's_order": {"agree": 1, "disagree": 0}, "mean_difference": -0.005, "mean_absolute_difference_as_percent_of_the_mean_size": 4.8, "mean_absolute_difference_in_changes_between_members_as_percent_of_their_mean_size": 4.8}}}]}